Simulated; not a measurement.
{"property": "local vibrational modes of a defect", "host": "bixbyite In₂O₃", "formula": "In2O3", "defect": "an interstitial O", "symbol": "O_i", "charge": "+2", "space_group_of_the_host": "Ia-3", "series": ["Local modes of an interstitial atom in bixbyite In₂O₃", "Local modes of O_i in bixbyite In₂O₃, by charge", "Local modes of O_i(+2) across hosts"], "method": "Every value is calculated by DFT, and not measured, in the plane-wave PAW program VASP 6.6.1, and is in the meta-GGA r²SCAN unless it's under another method's name. The cell has 80 sites, on the lattice of r²SCAN in our DFT code, with one mean-value k-point, a cutoff of 500 eV and the PAW files In_d and O_GW_new. Its charge has a uniform background, and its forces no correction for that. Each run began with a rough one in PBEsol, from neutral atoms, whose mismatch in charge can set off a BRMIX warning there. The form and spin that it starts from were the lowest at this charge in HSE06, in a search of many sites, shapes and spins in our DFT code, on an earlier build, in which this charge is stable for some Fermi levels. That leaves out states whose carrier spreads into the host's bands. Such a search misses a lower form in about 4% of cases. r²SCAN relaxed that start, and moved the light atom (O#1) by ±0.02 Å along three axes. The other force constants began as the perfect supercell's in r²SCAN, with guessed springs for new bonds. Those that a local mode needs were then calculated, by further moves along it, until at least 95% of it lay along calculated moves. That analysis is by our own code. To compare methods, the screened hybrid HSE06 and the GGAs PBEsol and RPBE were each set to relax the defect in that cell, and to move it there along the highest of those modes, up to three (only the highest of a degenerate set), allowing for a small change in their shape. All keep that one lattice. Each method's own would change its values. There is no dispersion term, spin–orbit coupling, temperature or zero-point expansion of the lattice.", "lab_check": "For modes of heavier atoms, r²SCAN passed a check against 45 measured lines in semiconductors, with none in an oxide. It found no mode for one. Its harmonic values of the rest were 2.0% off on average and 9% at worst, and its changes between defects in one host were 8% off, with the right sign in 269 of the 270 that were over 3%. HSE06 was about 2% off, and PBEsol and RPBE 3 to 4% too low. Over both H and heavier atoms, 45 isotope shifts were 4.6% off. Most of the measured lines were read in abstracts, reviews and tables, and no mode in a gap of the host's bands was among them.", "known_error": "In 95 defects in oxides, nitrides and other crystals with wide gaps, a cell of about twice this size changed local modes by 0.5% on average and 2.6% at most, but for one that relaxed otherwise. A 2×2×2 k-mesh changed those of about 120 defects by 0.2% on average and 3% at most. Harder PAW files at 950 eV changed 115 defects' modes by 0.5% on average and 7% at most. Moving every atom changed three defects' by at most 0.2%. A mode near a band's edge can count as local in one cell and not in another, and one can be missed if it's weakly localised, above all in a gap, or if it lies mostly on a displaced neighbour. Under 1,000 cm⁻¹ HSE06's values, which come from its forces, are now and then rough. ", "definitions": "A local mode here lies outside the perfect crystal's phonon bands (over 1% above their top, or in a gap and 2.5% clear of them), and has at least 30% of its kinetic energy on the light atoms and their neighbours. The defect's other atoms may have modes of their own, which are given apart, and only where they were calculated and lie over 2% above the bands. The point group is that of the atoms within about 3 Å of the defect, to 0.05 Å. Modes that it makes degenerate are given as one, at their mean, since the cell's shape and its k-points can split them, and can lower the point group too. Wavenumbers are harmonic unless they're called anharmonic, and are for each element's commonest isotope. Whether a mode shows in infrared absorption or Raman scattering isn't calculated. A light atom's force constants and own wavenumbers are with every other atom held, along its three principal axes, and aren't lines of a spectrum. Its quartiles are those of the wavenumbers among which its kinetic energy along that axis is shared once all atoms move. Inside the host's bands these are rough, since they rest mostly on the perfect crystal's force constants, and are no sharp lines. A small v is a vacancy.", "notes": ["The perfect host's force constants were calculated with the PAW file In_d_GW in place of In_d.", "In the search this charge was not stable in r²SCAN, so it may not occur in equilibrium."], "structure_in_r²SCAN": {"shape": "One O lies between the sites, with 2 O at 1.44 to 1.46 Å and 1 In at 2.42 Å. Of the host's other atoms, these have drawn apart: In–O from 2.18 to 2.91 Å.", "point_group": "C1", "atoms_Å": {"O#1": "0.000 0.000 0.000", "O#2": "-0.177 -0.789 1.186", "O#3": "1.117 -0.585 -0.730", "In#4": "-2.278 0.813 -0.032"}, "largest_force_left_eV/Å": 0.009}, "electrons_in_r²SCAN": {"net_spin_μB": 0, "least_gap_within_one_spin_at_the_k_point_eV": 2.56, "energies_of_other_net_spins_above_it_unrelaxed_eV": {"2 μB": 2.55}}, "top_of_the_host's_phonon_bands_in_r²SCAN": "628 cm⁻¹, from the force constants of a perfect cell of 160 sites. Those lack the long-range field of the longest longitudinal optical waves, which may lie higher, or in a gap. Without that field a gap among the optical bands can also close, and a mode in it then isn't listed.", "local_modes": [{"r²SCAN_wavenumber_cm⁻¹": 904, "degeneracy": 1, "lies": "44% above the host's phonon bands", "shares_of_its_kinetic_energy": {"O#1": 0.59, "O#2": 0.28, "O#3": 0.13}, "moves_for_a_longest_of_1": {"O#1": "-0.44 0.79 -0.42", "O#2": "0.05 -0.45 0.51", "O#3": "0.36 -0.29 -0.09"}, "changes_of_bonds_with_those_moves": {"O#1–O#2": 1.4, "O#1–O#3": 0.88, "O#1–In#4": -0.69}, "direction_of_O#1's_move": "17° from a ⟨111⟩ direction", "isotopes_in_r²SCAN": [{"change": "¹⁸O in place of ¹⁶O at O#1", "wavenumber_cm⁻¹": 875, "shift_cm⁻¹": -29.9}, {"change": "¹⁸O in place of ¹⁶O at O#2", "wavenumber_cm⁻¹": 891, "shift_cm⁻¹": -13.4}], "by_method_cm⁻¹": {"r²SCAN": 904, "HSE06": 1005, "PBEsol": 886, "RPBE": 863}, "methods'_range_as_%_of_their_mean": 15.5}, {"r²SCAN_wavenumber_cm⁻¹": 773, "degeneracy": 1, "lies": "23% above the host's phonon bands", "motion": "O#1 moves to and fro between O#2 and O#3, lengthening one distance as it shortens the other: an asymmetric stretch.", "shares_of_its_kinetic_energy": {"O#1": 0.56, "O#3": 0.25, "O#2": 0.18}, "moves_for_a_longest_of_1": {"O#1": "-0.65 0.11 0.75", "O#2": "0.12 0.19 -0.52", "O#3": "0.52 -0.31 -0.27"}, "changes_of_bonds_with_those_moves": {"O#1–O#2": -1.19, "O#1–O#3": 1.58, "O#1–In#4": -0.65}, "direction_of_O#1's_move": "8° from a ⟨110⟩ direction", "isotopes_in_r²SCAN": [{"change": "¹⁸O in place of ¹⁶O at O#1", "wavenumber_cm⁻¹": 749, "shift_cm⁻¹": -24.3}], "by_method_cm⁻¹": {"r²SCAN": 773, "HSE06": 932, "PBEsol": 743, "RPBE": 710}, "methods'_range_as_%_of_their_mean": 28.1}], "light_atoms_in_r²SCAN": [{"atom": "O#1", "neighbours_Å": {"O#2": 1.435, "O#3": 1.457, "In#4": 2.419}, "principal_axes": [{"axis": "0.49 -0.79 0.37", "force_constant_eV/Å²": 31.5, "own_wavenumber_cm⁻¹": 732, "quartiles_cm⁻¹": [390, 900, 900]}, {"axis": "-0.59 0.01 0.81", "force_constant_eV/Å²": 20.8, "own_wavenumber_cm⁻¹": 595, "quartiles_cm⁻¹": [180, 770, 770]}, {"axis": "0.64 0.61 0.46", "force_constant_eV/Å²": 3.75, "own_wavenumber_cm⁻¹": 253, "quartiles_cm⁻¹": [220, 250, 260]}]}], "bonds_by_method_Å": {"mean from O#1 to O#2 and O#3": {"r²SCAN": 1.446, "HSE06": 1.411, "PBEsol": 1.442, "RPBE": 1.461}}, "host_crystal": {"primitive_cell_Å": ["5.0785 5.0785 5.0785", "5.0785 -5.0785 -5.0785", "-5.0785 5.0785 -5.0785"], "supercell_matrices": {"80 sites": [[1, 0, 1], [0, 1, 1], [-1, -1, 0]]}}, "run_times": ["r²SCAN relaxation, force constants and local modes, in VASP, in the small cell (81 atoms): 3,938 s on 16 vCPUs (AMD EPYC).", "HSE06 relaxation and displacements, in VASP, in the small cell (81 atoms): 5,383 s on 32 vCPUs (Intel Xeon).", "PBEsol relaxation and displacements, in VASP, in the small cell (81 atoms): 554 s on 16 vCPUs (AMD EPYC).", "RPBE relaxation and displacements, in VASP, in the small cell (81 atoms): 457 s on 16 vCPUs (Intel Xeon).", "r²SCAN single point at another spin, in VASP, in the small cell (81 atoms): 199 s on 16 vCPUs (AMD EPYC)."]}